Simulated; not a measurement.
{"series": "Pairs of a vacancy of N with a defect on a site of Si in orthorhombic Si2N2O, at the charge -2", "what_changes": "the partner", "about": "These values are gathered from the members' own records, and the series may have further members that aren't given here. A pair of members is compared in the methods that have both. The methods disagree on it if two put it in opposite orders, each by more than any stated margin, and it's otherwise too close to tell if one is within that margin. Signs are counted likewise. A percentage is null where the mean size is within the margin. Agreement between methods doesn't show that they're right.", "quantities": [{"quantity": "the relaxation volume with the Fermi level tied to the valence band's edge, in Å³", "methods_and_checks": ["Plane-wave PAW DFT, from supercells' stresses, with each method on its own lattice. Against measurements, and as a share of their mean size, HSE06 missed the volumes of 12 dopants in Si, Ge, GaAs and diamond by 20% on average, the pressure shifts of 16 levels in Si, Ge, GaAs and InP by 19%, and the traceless dipoles of 6 defects in Si and diamond by 26%, with every clear sign right. Most of those levels' shifts are largely the band's own. No other host was checked, and so no oxide or nitride."], "members": [{"member": "Al on a site of Si", "note": "In the search this pair lay above its separated parts at every Fermi level, so it isn't bound, and would last only while they can't move.", "HSE06": 10.2, "DD-r²SCAN": 10.6, "r²SCAN": 11.8}, {"member": "B on a site of Si", "note": "In the search this pair lay above its separated parts at every Fermi level, so it isn't bound, and would last only while they can't move.", "HSE06": 3.7, "DD-r²SCAN": 3.9, "r²SCAN": 5.0}], "agreement": {"margin": 0.7, "all methods": {"on_each_member's_sign": {"agree": 2, "disagree": 0}, "on_each_pair's_order": {"agree": 1, "disagree": 0}}, "DD-r²SCAN against HSE06": {"on_each_member's_sign": {"agree": 2, "disagree": 0}, "on_each_pair's_order": {"agree": 1, "disagree": 0}, "mean_difference": 0.3, "mean_absolute_difference_as_percent_of_the_mean_size": 4.3, "mean_absolute_difference_in_changes_between_members_as_percent_of_their_mean_size": 3.1}, "r²SCAN against HSE06": {"on_each_member's_sign": {"agree": 2, "disagree": 0}, "on_each_pair's_order": {"agree": 1, "disagree": 0}, "mean_difference": 1.45, "mean_absolute_difference_as_percent_of_the_mean_size": 20.9, "mean_absolute_difference_in_changes_between_members_as_percent_of_their_mean_size": 4.6}}}]}